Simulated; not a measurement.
{"formula": "AuNb2Te4", "space_group": "P3m1", "property": "Bader charges", "method": {"name": "r²SCAN+rVV10, with Bader's analysis of the density", "program": "our DFT code", "known_error": "In our tests on over 100 crystals, our DFT code's and VASP's mean charges of an element differed by 0.01 e in the median, and by about 0.3 e at most, in perchlorates, where our DFT code's match a calculation with all the electrons."}, "notes": ["Sites are numbered by element in the order of the structure's list, and are given only where an element's atoms differ by 0.05 e or more.", "A Bader charge is not an oxidation state: in a salt it's usually smaller, and in an alloy it also counts how the atoms share the space.", "Our own script averages the atoms' charges, and gives any maximum of the density on a bond between two like atoms of a non-metal or metalloid to those atoms.", "Electrons between the atoms, as in an electride, count as an atom's unless the density has a maximum there.", "The values leave out spin–orbit coupling."], "caution": "The crystal's structure or ground state is in some doubt; see the notes after the results.", "structure": {"cell": {"a": 3.766, "c": 14.771}, "sites": [["Au", "1a", 0, 0, 0], ["Nb", "1a", 0, 0, 0.24], ["Nb", "1b", "1/3", "2/3", 0.7072], ["Te", "1a", 0, 0, 0.5868], ["Te", "1a", 0, 0, 0.8248], ["Te", "1b", "1/3", "2/3", 0.1214], ["Te", "1b", "1/3", "2/3", 0.3608]], "relaxed_in": "r²SCAN+rVV10", "starting_structure": "a guess, made by putting other elements into a structure that a learned potential had relaxed, and scaling its cell"}, "values": {"mean_charges_e": {"Au": -0.17, "Nb": 1.16, "Te": -0.54}, "charges_of_unlike_sites_e": {"Te1": -0.61, "Te2": -0.46, "Te3": -0.48, "Te4": -0.59}, "mean_basin_volumes_Å3": {"Au": 25.4, "Nb": 16.2, "Te": 30.9}}, "ground_state": {"method": "r²SCAN+rVV10", "program": "our DFT code", "energy_above_hull_meV_per_atom": 105, "magnetic_order": "none", "kind_of_order_is_decided_in_this_method": false}, "notes_on_the_results": {"notes": ["The remaining notes are on the crystal's structure and ground state.", "The magnetic order is undecided, since the lowest states are too close to rank with confidence."]}, "run_times": {"this_property": ["Our DFT code, r²SCAN+rVV10 single point with Bader charges (7 atoms, 676 k-points): 37 s on 4 vCPUs (AMD EPYC)."]}}